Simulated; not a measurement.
{"material": "Im-3m W(111) on P-3m1 Pd₃P₂S₈(0001)", "family": "metals on semiconductors and insulators", "design": {"substrate": "Pd3P2S8", "film": "W", "fit": 1}, "method": "One abrupt interface between two stoichiometric slabs in vacuum, at 0 K, with the film strained to the substrate. Indices are on the axes of each space group's standard setting. Each crystal was relaxed beforehand in r²SCAN+rVV10 in VASP. The learned potential PET-MAD ranked its faces and endings, and with D3 chose the arrangement, and but for magnetic metals and some other magnets set the film's thinning and inner displacements and each slab's far face, which DFT holds as they are. r²SCAN+rVV10 in our DFT code (PAW, 480 eV, dipole correction) relaxed up to 6 Å on each side of the interface, and the same atoms of each slab alone, for up to three pairs of endings. The values are those of the pair with the highest work of separation less the cost of its two cuts, which is the potential's less what the bare slabs gain in DFT. Band edges are those of the unstrained bulk crystals in HSE06, plus any spin–orbit shift from r²SCAN in VASP, lined up by the atoms' potentials in each slab's middle, and followed to the interface along any field there.", "check_against_measurements": {"summary": "The barriers were compared with published measurements on 249 pairs, whatever face was measured and with a pair's two barriers related by its measured gap, and were 0.45 eV off for electrons and 0.53 for holes (root mean square), with the largest misses on wide gaps. Their differences between two substrates under one metal beat predicting none, though for electrons only narrowly without the gaps of over 5 eV, but those between two metals on one substrate didn't: they were 0.44 eV off against 0.38, though 70% of those measured at 0.2 eV or more had the right sign. The works were compared with those of 62 pairs, mostly from liquid drops on ceramics or glass and then raised by 28% (the median by which the solid metals' calculated surface energies exceed their liquids' measured surface tensions), and were 0.76 J/m² too high on average, most of all on nitrides, SiC and diamond, and their differences were worse than predicting none (1.04 against 0.54 J/m²). The dipole is unchecked. Where two metals' barriers were calculated to differ by 0.65 eV or more, the measured difference was typically a third of that, so a ranking of metals is the calculation's, and may not hold in real contacts. The 25 electron barriers that were calculated at 0.6 eV or less, with 1.5 eV or more for holes, were 0.5 eV too low on average. About a fifth of the library was added after this comparison: most of its magnets, ordered alloys and semimetals, every crystal of over 24 atoms, and those with Pr, Nd or a noble gas. Eleven electron barriers with those metals, seven of them Cr's, were then 0.77 eV off, or 0.43 without Cr on BN, which was 2.2 eV too low. Three more were stopped unfinished.", "properties": {"electron barrier": {"bar": "missed, with an error in a change of substrate of 0.63 eV, against a bar of 0.40 and 1.31 for predicting no change", "least_change_taken_as_resolved": "0.65 eV"}, "hole barrier": {"bar": "missed, with an error in a change of substrate of 0.80 eV, against a bar of 0.40 and 1.71 for predicting no change", "least_change_taken_as_resolved": "0.8 eV"}}, "failed": {"a barrier's change between two metals on one substrate": "an error of 0.44 eV, against a bar of 0.40 and 0.38 for predicting no change", "work of separation": "an error in a change of 1.04 J/m², against a bar of 0.45 and 0.54 for predicting no change"}}, "known_limit": "Against measurements of liquid metals on crystals with a gap, this method's works of separation did worse than predicting no change. They are those of ideal, clean faces, and can be many times the measured ones, above all on diamond, SiC and nitrides.", "warnings": ["Nothing tests how far the two crystals would react in time, or whether this interface could be grown. Other faces, endings or oxygen contents can give very different values."], "caution": "Some of these results are doubtful; see the notes after them.", "substrate": {"formula": "Pd3P2S8", "space_group": "P-3m1", "lattice_lengths_A": [6.863, 6.863, 7.261], "face": "(0001)", "cells_in_the_ending": 1, "outer_planes_before_relaxing": "S, P at 1.9 Å, S₃ at 3.0 Å", "on_the_relaxed_bare_face": "each element's outermost atom lies at a depth of 0.0 Å for S, 1.9 Å for P and 4.3 Å for Pd", "hse06_gap_eV": 2.52, "r2scan_rvv10_gap_without_spin_orbit_coupling_eV": 1.69, "spin_orbit_coupling_included": true, "bare_ionisation_energy_eV": 7.01, "bare_electron_affinity_eV": 4.49}, "film": {"formula": "W", "space_group": "Im-3m", "lattice_lengths_A": [3.159, 3.159, 3.159], "face": "(111)", "cells_in_the_ending": 1, "outer_planes_before_relaxing": "W, W at 0.9 Å, W at 1.8 Å, W at 2.7 Å", "note": "The lattice lengths are the unstrained crystal's, and the bare levels the strained film's.", "bare_work_function_eV": 4.25}, "fit": "7 cells of W(111) on 3 of Pd₃P₂S₈(0001), with [2-31] along [1-100], in 122.4 Å² and 208 atoms; the film is strained by +0.6% and +0.6% in the plane and −0.3% along its normal", "values": {"electron_barrier_eV": 1.16, "hole_barrier_eV": 1.37, "work_of_separation_J_per_m2": 3.1, "shortest_distance_across_A": 2.34, "interface_dipole_eV": -1.4}, "standard_errors": {}, "definitions": {"electron_barrier_eV": "The substrate's conduction edge less the Fermi level.", "hole_barrier_eV": "The Fermi level less the substrate's valence edge.", "work_of_separation_J_per_m2": "The energy to part the interface into two relaxed slabs, with the film still strained.", "shortest_distance_across_A": "The shortest distance between an atom of the substrate and one of the film.", "interface_dipole_eV": "How far joining raises the film's levels against the substrate's, from where a common vacuum level puts them."}, "search": ["the learned potential PET-MAD, with D3's dispersion, relaxed 32 placings, and has a work of separation of 3.32 J/m² for this one", "Pd₃P₂S₈ ends, before relaxing and in one cell of its face, in S, P at 1.9 Å, S₃ at 3.0 Å"], "other_endings": [], "bonding": "shortest distance across 2.34 Å (W–S, the film's atom first); contacts within 1.17 times their covalent radii and 0.7 Å of both atoms' shortest: W–S 23.7 per nm² at 2.34–2.97 Å, W–P 12.3 per nm² at 2.38–2.81 Å, W–Pd 0.8 per nm² at 3.01 Å", "structure": {"cell_A": [[0.0, 11.887, 0.0], [-10.295, -5.944, 0.0], [0.0, 0.0, 46.08]], "symbols": "S P S S S Pd Pd Pd S S S P S S P S S S Pd Pd Pd S S S P S S P S S S Pd Pd Pd S S S P S S P S S S Pd Pd Pd S S S P S S P S S S Pd Pd Pd S S S P S S P S S S Pd Pd Pd S S S P S S P S S S Pd Pd Pd S S S P S S P S S S Pd Pd Pd S S S P S S P S S S Pd Pd Pd S S S P S W W W W W W W W W W W W W W W W W W W W W W W W W W W W W W W W W W W W W W W W W W W W W W W W W W W W W W W W W W W W W W W W W W W W W W W W W W W W W W W W W W W W W W W W W W W", "substrate_atoms": 117, "positions_from_the_learned_potential_A": [[-3.44, 1.98, 6.69], [-3.43, 1.99, 8.59], [-3.43, 3.82, 9.66], [-5.02, 1.07, 9.66], [-1.85, 1.07, 9.66], [-1.71, 2.98, 11.02], [-5.15, 2.98, 11.01], [-6.87, 5.94, 11.02], [-6.86, 2.13, 12.37], [-5.28, 4.88, 12.37], [-8.45, 4.88, 12.37], [-6.86, 3.96, 13.43], [-3.43, 1.98, 13.95], [-6.86, 3.96, 15.34], [-3.43, 1.98, 15.86], [-3.43, 3.81, 16.91], [-5.02, 1.07, 16.91], [-1.85, 1.07, 16.91], [-1.72, 2.97, 18.27], [-5.15, 2.97, 18.27], [-6.86, 5.94, 18.27], [-6.86, 2.13, 19.64], [-5.28, 4.88, 19.64], [-8.45, 4.88, 19.64], [-6.86, 3.96, 20.69], [-3.43, 1.98, 21.21], [-6.86, 3.96, 22.6], [-3.43, 1.98, 23.12], [-3.42, 3.94, 23.9], [-4.97, 1.04, 24.28], [-1.93, 0.91, 24.11], [-1.75, 2.94, 25.28], [-5.05, 3.11, 25.37], [-6.87, 6.09, 25.46], [-6.66, 2.28, 26.7], [-5.25, 5.01, 26.7], [-8.66, 5.0, 26.36], [-6.52, 4.01, 28.2], [-9.78, 2.76, 28.09], [-6.87, 7.92, 6.69], [-6.86, -3.96, 8.59], [-6.86, -2.13, 9.66], [-8.45, -4.87, 9.66], [-5.28, 7.01, 9.66], [-5.15, -2.97, 11.02], [-8.58, -2.97, 11.01], [-0.0, 5.94, 11.02], [-10.29, -3.81, 12.37], [-8.71, -1.06, 12.37], [-1.59, 4.88, 12.37], [-10.29, -1.98, 13.43], [-6.86, -3.96, 13.95], [-10.29, -1.98, 15.34], [-6.86, -3.96, 15.86], [-6.86, -2.13, 16.91], [-8.45, 7.01, 16.91], [-5.28, 7.01, 16.91], [-5.15, -2.97, 18.27], [-8.58, -2.97, 18.27], [-0.0, 5.94, 18.27], [-0.0, 2.13, 19.64], [-8.71, -1.07, 19.64], [-1.59, 4.88, 19.64], [-10.29, -1.98, 20.69], [-6.86, -3.96, 21.21], [-10.29, -1.98, 22.6], [-6.86, -3.96, 23.12], [-7.13, -1.98, 24.09], [-8.52, -4.75, 24.15], [-5.23, 7.35, 24.38], [-5.75, -2.64, 26.04], [-8.81, -2.83, 25.6], [-10.22, -0.12, 25.5], [-0.27, 2.01, 26.72], [-8.74, -1.16, 27.4], [-1.89, 4.95, 26.25], [-1.66, 4.55, 28.32], [-3.43, 1.64, 28.03], [-0.0, 7.92, 6.69], [-10.29, 1.99, 8.59], [-10.29, 3.82, 9.66], [-1.59, 7.01, 9.66], [-8.71, 1.07, 9.66], [-8.58, 2.98, 11.02], [-1.72, 8.92, 11.01], [-3.43, 0.0, 11.02], [-3.43, 8.07, 12.37], [-1.85, -1.06, 12.37], [-5.02, -1.06, 12.37], [-3.43, 9.91, 13.43], [-0.0, 7.92, 13.95], [-3.43, 9.91, 15.34], [-0.0, 7.92, 15.86], [-0.0, 9.76, 16.91], [-1.59, 7.01, 16.91], [-8.71, 1.07, 16.91], [-8.58, 2.97, 18.27], [-1.72, 8.92, 18.27], [-3.43, 0.0, 18.27], [-3.43, 8.07, 19.64], [-1.85, -1.07, 19.64], [-5.02, -1.07, 19.64], [-3.43, 9.91, 20.69], [-0.0, 7.92, 21.21], [-3.43, 9.91, 22.6], [-0.0, 7.92, 23.12], [-0.03, 9.73, 24.15], [-1.53, 7.07, 24.27], [-8.66, 0.96, 24.05], [-8.51, 2.9, 25.38], [-1.49, 8.88, 25.78], [-3.42, -0.02, 25.72], [-2.49, 7.48, 27.49], [-1.68, 10.91, 27.11], [-5.23, -0.6, 27.26], [-5.12, 8.38, 28.14], [-8.31, -4.75, 28.15], [-4.27, 5.73, 39.39], [-1.82, 4.88, 38.66], [-3.78, 3.18, 37.88], [-5.74, 1.49, 36.91], [-1.82, 4.88, 36.0], [-3.78, 3.19, 35.09], [-4.27, 5.74, 34.18], [-1.82, 4.88, 33.31], [-3.78, 3.17, 32.37], [-4.26, 5.74, 31.52], [-1.84, 4.9, 30.7], [-3.78, 3.34, 29.67], [-4.2, 5.85, 28.81], [-10.15, 0.63, 39.39], [-7.7, -0.22, 38.66], [-9.66, -1.91, 37.88], [-1.33, 2.33, 36.91], [-7.7, -0.21, 36.0], [-9.66, -1.91, 35.09], [-10.15, 0.64, 34.18], [-7.7, -0.22, 33.25], [-9.66, -1.93, 32.37], [-10.15, 0.64, 31.46], [-7.69, -0.21, 30.53], [-9.74, -1.86, 29.66], [-10.27, 0.55, 28.85], [-1.33, 2.33, 39.39], [-9.17, -4.46, 38.66], [-0.84, -0.21, 37.88], [-2.8, 9.98, 36.91], [-9.17, -4.46, 36.0], [-0.84, -0.21, 35.09], [-1.33, 2.34, 34.18], [-9.17, -4.46, 33.25], [-0.85, -0.22, 32.31], [-1.33, 2.32, 31.47], [-9.22, -4.49, 30.4], [-0.92, -0.29, 29.55], [-1.26, 2.28, 28.81], [-5.74, 1.48, 39.39], [-3.29, 0.63, 38.66], [-5.25, -1.06, 37.88], [-7.21, -2.76, 36.91], [-3.29, 0.64, 36.0], [-5.25, -1.06, 35.09], [-5.74, 1.49, 34.18], [-3.29, 0.63, 33.24], [-5.24, -1.06, 32.38], [-5.71, 1.46, 31.44], [-3.29, 0.61, 30.38], [-5.3, -1.13, 29.64], [-5.74, 1.43, 28.79], [-7.21, -2.76, 39.39], [-4.76, 8.27, 38.66], [-6.72, 6.58, 37.88], [-8.68, 4.88, 36.91], [-4.76, 8.28, 36.0], [-6.72, 6.58, 35.09], [-7.21, -2.76, 34.18], [-4.77, 8.29, 33.29], [-6.73, 6.59, 32.35], [-7.23, -2.76, 31.43], [-4.78, 8.24, 30.6], [-6.57, 6.57, 29.68], [-7.38, -2.65, 28.82], [-8.68, 4.88, 39.39], [-6.23, 4.03, 38.66], [-8.19, 2.33, 37.88], [-10.15, 0.64, 36.91], [-6.23, 4.03, 36.0], [-8.19, 2.34, 35.09], [-8.68, 4.89, 34.18], [-6.23, 4.03, 33.28], [-8.19, 2.34, 32.37], [-8.69, 4.89, 31.46], [-6.21, 4.04, 30.58], [-8.1, 2.26, 29.75], [-8.65, 4.85, 28.75], [-2.8, 9.97, 39.39], [-0.35, 9.12, 38.66], [-2.31, 7.43, 37.88], [-4.27, 5.73, 36.91], [-0.35, 9.13, 36.0], [-2.31, 7.43, 35.09], [-2.8, 9.98, 34.18], [-0.35, 9.14, 33.25], [-2.3, 7.46, 32.44], [-2.83, 9.98, 31.41], [-0.36, 9.16, 30.42], [-2.31, 7.42, 29.83], [-2.97, 9.76, 28.73]], "relaxed_positions_A": [[-3.44, 1.98, 6.69], [-3.43, 1.99, 8.59], [-3.43, 3.82, 9.66], [-5.02, 1.07, 9.66], [-1.85, 1.07, 9.66], [-1.71, 2.98, 11.02], [-5.15, 2.98, 11.01], [-6.87, 5.94, 11.02], [-6.86, 2.13, 12.37], [-5.28, 4.88, 12.37], [-8.45, 4.88, 12.37], [-6.86, 3.96, 13.43], [-3.43, 1.98, 13.95], [-6.86, 3.96, 15.34], [-3.43, 1.98, 15.86], [-3.43, 3.81, 16.91], [-5.02, 1.07, 16.91], [-1.85, 1.07, 16.91], [-1.72, 2.97, 18.27], [-5.15, 2.97, 18.27], [-6.86, 5.94, 18.27], [-6.86, 2.13, 19.64], [-5.28, 4.88, 19.64], [-8.45, 4.88, 19.64], [-6.86, 3.96, 20.69], [-3.43, 1.98, 21.21], [-6.86, 3.96, 22.6], [-3.43, 1.98, 23.12], [-3.46, 3.88, 23.9], [-4.98, 1.03, 24.24], [-1.92, 0.88, 24.13], [-1.77, 2.92, 25.28], [-5.07, 3.05, 25.4], [-6.92, 6.08, 25.49], [-6.75, 2.22, 26.7], [-5.26, 4.98, 26.72], [-8.76, 5.05, 26.38], [-6.49, 3.9, 28.21], [-9.82, 2.86, 28.2], [-6.87, 7.92, 6.69], [-6.86, -3.96, 8.59], [-6.86, -2.13, 9.66], [-8.45, -4.87, 9.66], [-5.28, 7.01, 9.66], [-5.15, -2.97, 11.02], [-8.58, -2.97, 11.01], [-0.0, 5.94, 11.02], [-10.29, -3.81, 12.37], [-8.71, -1.06, 12.37], [-1.59, 4.88, 12.37], [-10.29, -1.98, 13.43], [-6.86, -3.96, 13.95], [-10.29, -1.98, 15.34], [-6.86, -3.96, 15.86], [-6.86, -2.13, 16.91], [-8.45, 7.01, 16.91], [-5.28, 7.01, 16.91], [-5.15, -2.97, 18.27], [-8.58, -2.97, 18.27], [0.0, 5.94, 18.27], [0.0, 2.13, 19.64], [-8.71, -1.07, 19.64], [-1.59, 4.88, 19.64], [-10.29, -1.98, 20.69], [-6.86, -3.96, 21.21], [-10.29, -1.98, 22.6], [-6.86, -3.96, 23.12], [-7.04, -2.05, 24.2], [-8.52, -4.77, 24.14], [-5.26, 7.26, 24.34], [-5.81, -2.9, 26.11], [-8.82, -2.84, 25.61], [-10.23, -0.11, 25.48], [-0.28, 1.98, 26.73], [-8.74, -1.15, 27.42], [-1.87, 4.93, 26.21], [-1.77, 4.61, 28.31], [-3.46, 1.57, 28.09], [-0.0, 7.92, 6.69], [-10.29, 1.99, 8.59], [-10.29, 3.82, 9.66], [-1.59, 7.01, 9.66], [-8.71, 1.07, 9.66], [-8.58, 2.98, 11.02], [-1.72, 8.92, 11.01], [-3.43, 0.0, 11.02], [-3.43, 8.07, 12.37], [-1.85, -1.06, 12.37], [-5.02, -1.06, 12.37], [-3.43, 9.91, 13.43], [0.0, 7.92, 13.95], [-3.43, 9.91, 15.34], [0.0, 7.92, 15.86], [0.0, 9.76, 16.91], [-1.59, 7.01, 16.91], [-8.71, 1.07, 16.91], [-8.58, 2.97, 18.27], [-1.72, 8.92, 18.27], [-3.43, 0.0, 18.27], [-3.43, 8.07, 19.64], [-1.85, -1.07, 19.64], [-5.02, -1.07, 19.64], [-3.43, 9.91, 20.69], [0.0, 7.92, 21.21], [-3.43, 9.91, 22.6], [0.0, 7.92, 23.12], [-0.04, 9.78, 24.13], [-1.54, 7.06, 24.28], [-8.66, 1.03, 24.09], [-8.58, 2.99, 25.42], [-1.52, 8.94, 25.78], [-3.41, -0.0, 25.74], [-2.34, 7.47, 27.58], [-1.72, 10.9, 27.12], [-5.3, -0.82, 27.39], [-5.11, 8.09, 28.15], [-8.35, -4.69, 28.23], [-4.29, 5.75, 39.45], [-1.84, 4.9, 38.73], [-3.79, 3.21, 37.95], [-5.76, 1.51, 36.98], [-1.84, 4.91, 36.07], [-3.8, 3.21, 35.16], [-4.29, 5.76, 34.24], [-1.83, 4.9, 33.35], [-3.79, 3.19, 32.41], [-4.27, 5.78, 31.55], [-1.85, 4.91, 30.74], [-3.81, 3.32, 29.73], [-4.14, 5.91, 28.8], [-10.17, 0.66, 39.45], [-7.72, -0.19, 38.73], [-9.68, -1.89, 37.95], [-1.35, 2.36, 36.98], [-7.72, -0.19, 36.07], [-9.68, -1.88, 35.16], [-10.17, 0.66, 34.24], [-7.72, -0.19, 33.31], [-9.68, -1.9, 32.42], [-10.17, 0.67, 31.5], [-7.74, -0.2, 30.58], [-9.75, -1.83, 29.67], [-10.34, 0.63, 28.83], [-1.35, 2.36, 39.45], [-9.19, -4.44, 38.73], [-0.85, -0.19, 37.95], [-2.82, 10.0, 36.98], [-9.19, -4.43, 36.07], [-0.86, -0.19, 35.16], [-1.35, 2.36, 34.24], [-9.19, -4.43, 33.3], [-0.86, -0.19, 32.38], [-1.35, 2.34, 31.51], [-9.24, -4.46, 30.47], [-0.93, -0.29, 29.59], [-1.32, 2.35, 28.88], [-5.76, 1.51, 39.45], [-3.31, 0.66, 38.73], [-5.27, -1.04, 37.95], [-7.23, -2.74, 36.98], [-3.31, 0.66, 36.07], [-5.27, -1.04, 35.16], [-5.76, 1.51, 34.24], [-3.3, 0.65, 33.29], [-5.27, -1.03, 32.45], [-5.73, 1.48, 31.51], [-3.29, 0.65, 30.46], [-5.33, -1.06, 29.77], [-5.77, 1.44, 28.83], [-7.23, -2.74, 39.45], [-4.78, 8.3, 38.73], [-6.74, 6.6, 37.95], [-8.7, 4.91, 36.98], [-4.78, 8.3, 36.07], [-6.74, 6.61, 35.16], [-7.23, -2.73, 34.24], [-4.8, 8.31, 33.33], [-6.76, 6.61, 32.42], [-7.27, -2.74, 31.46], [-4.8, 8.3, 30.66], [-6.6, 6.59, 29.75], [-7.24, -2.61, 28.74], [-8.7, 4.9, 39.45], [-6.25, 4.05, 38.73], [-8.21, 2.36, 37.95], [-10.17, 0.66, 36.98], [-6.25, 4.06, 36.07], [-8.21, 2.36, 35.16], [-8.7, 4.91, 34.24], [-6.24, 4.06, 33.32], [-8.21, 2.36, 32.42], [-8.69, 4.92, 31.52], [-6.23, 4.06, 30.64], [-8.14, 2.27, 29.8], [-8.62, 4.89, 28.8], [-2.82, 10.0, 39.45], [-0.37, 9.15, 38.73], [-2.32, 7.45, 37.95], [-4.29, 5.75, 36.98], [-0.37, 9.15, 36.07], [-2.33, 7.46, 35.16], [-2.82, 10.0, 34.24], [-0.37, 9.17, 33.31], [-2.32, 7.48, 32.52], [-2.84, 10.01, 31.46], [-0.37, 9.21, 30.54], [-2.33, 7.48, 29.91], [-3.02, 9.84, 28.76]], "largest_force_eV_per_A": 0.054}, "notes_on_the_results": {"warnings": ["The joined cell has rearranged, moving an atom of S in Pd₃P₂S₈ by 5.8 Å, and another search could end elsewhere.", "The crystals have begun to react or mix, and the values include that. These atoms have lost at least half of their shortest bonds to their own crystal, and are bonded to the other: 3 P of Pd₃P₂S₈ (from S to W), 3 S of Pd₃P₂S₈ (from P to W) and 1 S of Pd₃P₂S₈ (from Pd to W)."]}, "run_times": ["structure search with the learned potential PET-MAD and D3 (208 atoms): 421 s on 16 vCPUs (Intel Xeon).", "r²SCAN+rVV10 potentials and edges of a bulk crystal in our DFT code (13 atoms): 12 s on 16 vCPUs (Intel Xeon).", "HSE06 band edges of a bulk crystal in our DFT code (13 atoms): 12 s on 16 vCPUs (AMD EPYC).", "r²SCAN+rVV10 relaxation of a slab in our DFT code, 3 runs (91 to 208 atoms): 74 to 2,181 s each on 16 vCPUs (AMD EPYC, Intel Xeon).", "r²SCAN+rVV10 single point of a slab in our DFT code (208 atoms): 477 s on 60 vCPUs (Intel Xeon).", "r²SCAN+rVV10 single point of a slab in our DFT code, 2 runs (91 to 117 atoms): 164 to 166 s each on 16 vCPUs (AMD EPYC, Intel Xeon)."]}